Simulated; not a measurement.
{"material": "Cmcm Ta₃N₅(001) on Pnma Ca₂Ge(011)", "family": "junctions of semiconductors and insulators", "design": {"substrate": "Ca2Ge", "film": "Ta3N5", "fit": 1}, "method": "One abrupt interface between two stoichiometric slabs in vacuum, at 0 K, with the film strained to the substrate. Indices are on the axes of each space group's standard setting. Each crystal was relaxed beforehand in r²SCAN+rVV10 in VASP. The learned potential PET-MAD ranked its faces and endings, and with D3 chose the arrangement, and but for magnetic metals and some other magnets set the film's thinning and inner displacements and each slab's far face, which DFT holds as they are. r²SCAN+rVV10 in our DFT code (PAW, 480 eV, dipole correction) relaxed up to 6 Å on each side of the interface, and the same atoms of each slab alone, for up to three pairs of endings. The values are those of the pair with the highest work of separation less the cost of its two cuts, which is the potential's less what the bare slabs gain in DFT. Band edges are those of the unstrained bulk crystals in HSE06, plus any spin–orbit shift from r²SCAN in VASP, lined up by the atoms' potentials in each slab's middle, and followed to the interface along any field there.", "check_against_measurements": {"summary": "The valence offsets were compared with published measurements on 103 pairs, whatever face was measured, and the conduction offsets on 40, many of them derived from measured gaps. They were 0.91 and 0.93 eV off (root mean square). Half of the valence offsets were within 0.38 eV, but 19 missed by over 1 eV, and the worst by 3.9 eV. Sorted afterwards, those with a face that is said to be made neutral by a partly filled plane, or with a warning of a field, did no better than predicting no change, and those with a gap of over 6 eV were about 1.2 eV off. The work and the dipole are unchecked. About a fifth of the library was added after this comparison: most of its magnets, ordered alloys and semimetals, every crystal of over 24 atoms, and those with Pr, Nd or a noble gas.", "properties": {"valence offset": {"bar": "missed, with a mean error in a change of 0.92 eV, against a bar of 0.35 and 1.76 for predicting no change", "least_change_taken_as_resolved": "0.95 eV"}, "conduction offset": {"bar": "missed, with a mean error in a change of 0.70 eV, against a bar of 0.35 and 1.42 for predicting no change", "least_change_taken_as_resolved": "0.95 eV"}}}, "known_limit": "Our DFT code often warns that a k-mesh, which is shifted off Γ, lacks the crystal's symmetry. For 107 bulk crystals with that warning, the HSE06 gaps were within 0.1 eV of VASP's. Its effect on the slabs is untested.", "warnings": ["Nothing tests how far the two crystals would react in time, or whether this interface could be grown. Other faces, endings or oxygen contents can give very different values."], "caution": "Some of these results are doubtful; see the notes after them.", "substrate": {"formula": "Ca2Ge", "space_group": "Pnma", "lattice_lengths_A": [7.615, 4.823, 8.999], "face": "(011)", "cells_in_the_ending": 1, "outer_planes_before_relaxing": "Ca₂, Ca₂Ge₂ at 1.1 Å, Ca₂Ge₂ at 2.5 Å", "on_the_relaxed_bare_face": "each element's outermost atom lies at a depth of 0.0 Å for Ca and 0.9 Å for Ge", "hse06_gap_eV": 0.69, "r2scan_rvv10_gap_without_spin_orbit_coupling_eV": 0.56, "spin_orbit_coupling_included": true, "bare_ionisation_energy_eV": 2.48, "bare_electron_affinity_eV": 1.78}, "film": {"formula": "Ta3N5", "space_group": "Cmcm", "lattice_lengths_A": [3.874, 10.24, 10.272], "face": "(001)", "cells_in_the_ending": 1, "outer_planes_before_relaxing": "TaN, N at 0.6 Å, TaN at 2.0 Å", "on_the_relaxed_bare_face": "each element's outermost atom lies at a depth of 0.0 Å for N and 0.3 Å for Ta", "note": "The lattice lengths are the unstrained crystal's, and the bare levels the strained film's.", "hse06_gap_eV": 2.24, "r2scan_rvv10_gap_without_spin_orbit_coupling_eV": 1.58, "spin_orbit_coupling_included": true, "bare_ionisation_energy_eV": 5.55, "bare_electron_affinity_eV": 3.31}, "fit": "4 cells of Ta₃N₅(001) on 1 of Ca₂Ge(011), with [100] along [100], in 77.8 Å² and 232 atoms; the film is strained by −0.3% and −1.7% in the plane and +0.9% along its normal", "values": {"valence_offset_eV": -2.28, "conduction_offset_eV": -0.74, "work_of_separation_J_per_m2": 1.99, "shortest_distance_across_A": 2.27, "interface_dipole_eV": 0.79, "alignment": "a broken gap (type III), with the lower conduction edge in Ta₃N₅ and the higher valence edge in Ca₂Ge"}, "standard_errors": {"valence_offset_eV": 0.2, "conduction_offset_eV": 0.2, "interface_dipole_eV": 0.2}, "definitions": {"valence_offset_eV": "The film's valence edge less the substrate's.", "conduction_offset_eV": "The film's conduction edge less the substrate's.", "work_of_separation_J_per_m2": "The energy to part the interface into two relaxed slabs, with the film still strained.", "shortest_distance_across_A": "The shortest distance between an atom of the substrate and one of the film.", "interface_dipole_eV": "How far joining raises the film's levels against the substrate's, from where a common vacuum level puts them.", "standard_errors": "Rough allowances for tied endings, a field in a slab, charge in r²SCAN's bands or a semimetal's gap on the k-mesh. They aren't statistical, and leave out the method's own error."}, "search": ["the learned potential PET-MAD, with D3's dispersion, relaxed 32 placings, and has a work of separation of 2.11 J/m² for this one", "Ca₂Ge ends, before relaxing and in one cell of its face, in Ca₂, Ca₂Ge₂ at 1.1 Å, Ca₂Ge₂ at 2.5 Å", "Ta₃N₅ ends, before relaxing and in one cell of its face, in TaN, N at 0.6 Å, TaN at 2.0 Å"], "other_endings": [], "bonding": "shortest distance across 2.27 Å (N–Ca, the film's atom first); contacts within 1.17 times their covalent radii and 0.7 Å of both atoms' shortest: N–Ca 12.9 per nm² at 2.27–2.69 Å, Ta–Ge 2.6 per nm² at 2.58 Å", "structure": {"cell_A": [[7.615, 0.0, 0.0], [0.0, 10.21, 0.0], [0.0, 0.0, 64.0]], "symbols": "Ca Ca Ca Ca Ge Ge Ge Ge Ca Ca Ca Ca Ca Ca Ca Ca Ge Ge Ge Ge Ca Ca Ca Ca Ca Ca Ca Ca Ge Ge Ge Ge Ca Ca Ca Ca Ca Ca Ca Ca Ge Ge Ge Ge Ca Ca Ca Ca Ca Ca Ca Ca Ge Ge Ge Ge Ca Ca Ca Ca Ca Ca Ca Ca Ge Ge Ge Ge Ca Ca Ca Ca Ta N N Ta N N N Ta Ta N N Ta N N N Ta Ta N N Ta N N N Ta Ta N N Ta N N N Ta Ta N N Ta N N N Ta Ta N N Ta N N N Ta Ta N N Ta N N N Ta Ta N N Ta N N N Ta Ta N N Ta N N N Ta Ta N N Ta N N N Ta Ta N N Ta N N N Ta Ta N N Ta N N N Ta Ta N N Ta N N N Ta Ta N N Ta N N N Ta Ta N N Ta N N N Ta Ta N N Ta N N N Ta Ta N N Ta N N N Ta Ta N N Ta N N N Ta Ta N N Ta N N N Ta Ta N N Ta N N N Ta", "substrate_atoms": 72, "positions_from_the_learned_potential_A": [[3.22, 3.78, 6.95], [0.57, 8.89, 6.96], [5.12, 6.64, 7.65], [6.3, 1.54, 7.66], [1.7, 1.37, 7.9], [2.11, 6.48, 7.9], [5.5, 4.05, 9.04], [5.92, 9.15, 9.04], [2.98, 9.11, 9.08], [0.83, 4.01, 9.08], [3.78, 2.02, 10.31], [0.03, 7.13, 10.31], [3.63, 5.88, 10.79], [0.18, 0.77, 10.79], [4.98, 8.99, 11.93], [6.44, 3.89, 11.93], [1.88, 3.68, 12.05], [1.93, 8.78, 12.05], [5.74, 6.45, 13.29], [5.68, 1.34, 13.29], [2.63, 1.13, 13.41], [1.17, 6.24, 13.41], [3.95, 4.22, 14.49], [7.47, 9.32, 14.49], [3.67, 8.19, 15.1], [0.14, 3.08, 15.1], [4.98, 1.06, 16.18], [6.44, 6.17, 16.18], [1.88, 5.95, 16.3], [1.93, 0.85, 16.3], [5.74, 8.73, 17.55], [5.68, 3.62, 17.55], [2.63, 3.41, 17.66], [1.17, 8.52, 17.66], [3.95, 6.5, 18.74], [7.47, 1.39, 18.74], [3.67, 0.25, 19.35], [0.14, 5.36, 19.35], [4.98, 3.34, 20.43], [6.44, 8.44, 20.43], [1.88, 8.23, 20.55], [1.93, 3.13, 20.55], [5.74, 0.8, 21.8], [5.68, 5.9, 21.8], [2.63, 5.69, 21.91], [1.17, 0.58, 21.91], [3.95, 8.77, 22.99], [7.47, 3.67, 22.99], [3.67, 2.53, 23.6], [0.14, 7.64, 23.6], [4.98, 5.62, 24.68], [6.44, 0.51, 24.68], [1.88, 0.3, 24.8], [1.93, 5.41, 24.8], [5.74, 3.07, 26.05], [5.68, 8.18, 26.05], [2.62, 8.01, 26.15], [1.19, 2.9, 26.15], [3.85, 0.91, 27.41], [7.57, 6.01, 27.41], [3.89, 4.77, 27.73], [7.53, 9.88, 27.73], [4.53, 7.9, 29.13], [6.89, 2.79, 29.13], [2.12, 2.93, 28.96], [1.68, 8.03, 28.96], [6.11, 5.38, 30.09], [5.31, 0.28, 30.08], [2.11, 0.6, 30.81], [1.7, 5.7, 30.8], [4.43, 2.94, 31.14], [7.0, 8.04, 31.14], [4.75, 10.0, 56.76], [6.66, 0.37, 57.05], [6.66, 3.13, 56.3], [6.66, 1.59, 55.17], [4.76, 0.81, 55.07], [6.66, 2.97, 53.65], [6.66, 0.32, 53.25], [4.76, 9.92, 53.04], [6.66, 2.07, 51.83], [4.76, 1.46, 51.68], [4.76, 9.02, 51.22], [4.76, 0.33, 49.86], [6.66, 1.04, 49.86], [4.76, 9.02, 48.5], [4.76, 1.46, 48.03], [6.66, 2.07, 47.88], [4.76, 9.9, 46.65], [6.66, 0.3, 46.5], [6.66, 2.95, 46.03], [6.66, 1.43, 44.67], [4.76, 0.72, 44.67], [6.66, 2.95, 43.31], [6.66, 0.3, 42.85], [4.76, 9.9, 42.7], [6.66, 2.07, 41.46], [4.76, 1.46, 41.31], [4.76, 9.02, 40.85], [4.76, 0.33, 39.49], [6.66, 1.04, 39.49], [4.76, 9.02, 38.13], [4.76, 1.46, 37.67], [6.66, 2.07, 37.51], [4.79, 9.88, 36.3], [6.65, 0.28, 36.2], [6.66, 2.93, 35.64], [6.69, 1.45, 34.16], [4.83, 0.64, 34.26], [6.51, 2.67, 32.66], [6.91, 9.87, 32.86], [4.82, 9.65, 32.57], [2.85, 4.9, 56.76], [4.75, 5.48, 57.05], [4.76, 8.23, 56.3], [4.76, 6.69, 55.17], [2.85, 5.92, 55.07], [4.76, 8.08, 53.65], [4.76, 5.43, 53.25], [2.86, 4.81, 53.04], [4.76, 7.18, 51.83], [2.85, 6.56, 51.68], [2.85, 3.91, 51.22], [2.85, 5.43, 49.86], [4.76, 6.14, 49.86], [2.85, 3.92, 48.5], [2.85, 6.56, 48.03], [4.76, 7.18, 47.88], [2.85, 4.8, 46.65], [4.76, 5.41, 46.5], [4.76, 8.06, 46.03], [4.76, 6.54, 44.67], [2.85, 5.83, 44.67], [4.76, 8.06, 43.31], [4.76, 5.41, 42.85], [2.85, 4.8, 42.7], [4.76, 7.18, 41.46], [2.85, 6.56, 41.31], [2.85, 3.91, 40.85], [2.85, 5.43, 39.49], [4.76, 6.14, 39.49], [2.85, 3.92, 38.13], [2.85, 6.56, 37.67], [4.76, 7.18, 37.51], [2.88, 4.9, 36.38], [4.77, 5.39, 36.2], [4.76, 8.03, 35.64], [4.73, 6.55, 34.16], [2.85, 6.01, 34.55], [4.91, 7.78, 32.66], [4.51, 4.77, 32.87], [2.83, 4.08, 33.55], [0.95, 10.0, 56.76], [2.85, 0.37, 57.05], [2.85, 3.13, 56.3], [2.85, 1.59, 55.17], [0.95, 0.81, 55.07], [2.86, 2.97, 53.65], [2.85, 0.32, 53.25], [0.95, 9.92, 53.04], [2.85, 2.07, 51.83], [0.95, 1.46, 51.68], [0.95, 9.02, 51.22], [0.95, 0.33, 49.86], [2.85, 1.04, 49.86], [0.95, 9.02, 48.5], [0.95, 1.46, 48.03], [2.85, 2.07, 47.88], [0.95, 9.9, 46.65], [2.85, 0.3, 46.5], [2.85, 2.95, 46.03], [2.85, 1.43, 44.67], [0.95, 0.72, 44.67], [2.85, 2.95, 43.31], [2.85, 0.3, 42.85], [0.95, 9.9, 42.7], [2.85, 2.07, 41.46], [0.95, 1.46, 41.31], [0.95, 9.02, 40.85], [0.95, 0.33, 39.49], [2.85, 1.04, 39.49], [0.95, 9.02, 38.13], [0.95, 1.46, 37.67], [2.85, 2.07, 37.51], [0.93, 10.0, 36.38], [2.9, 0.37, 36.17], [2.88, 3.11, 35.38], [2.88, 1.23, 34.19], [0.95, 0.91, 34.55], [2.81, 2.39, 32.61], [2.75, 9.83, 32.88], [0.98, 9.19, 33.55], [6.66, 4.9, 56.76], [0.95, 5.48, 57.05], [0.95, 8.23, 56.3], [0.95, 6.69, 55.17], [6.66, 5.92, 55.07], [0.95, 8.08, 53.65], [0.95, 5.43, 53.25], [6.66, 4.81, 53.04], [0.95, 7.18, 51.83], [6.66, 6.56, 51.68], [6.66, 3.91, 51.22], [6.66, 5.43, 49.86], [0.95, 6.14, 49.86], [6.66, 3.92, 48.5], [6.66, 6.56, 48.03], [0.95, 7.18, 47.88], [6.66, 4.8, 46.65], [0.95, 5.41, 46.5], [0.95, 8.06, 46.03], [0.95, 6.54, 44.67], [6.66, 5.83, 44.67], [0.95, 8.06, 43.31], [0.95, 5.41, 42.85], [6.66, 4.8, 42.7], [0.95, 7.18, 41.46], [6.66, 6.56, 41.31], [6.66, 3.91, 40.85], [6.66, 5.43, 39.49], [0.95, 6.14, 39.49], [6.66, 3.92, 38.13], [6.66, 6.56, 37.67], [0.95, 7.18, 37.51], [6.64, 4.78, 36.3], [0.91, 5.48, 36.18], [0.92, 8.21, 35.38], [0.93, 6.34, 34.19], [6.59, 5.75, 34.26], [0.99, 7.49, 32.61], [1.06, 4.73, 32.88], [6.61, 4.55, 32.57]], "relaxed_positions_A": [[3.22, 3.78, 6.95], [0.57, 8.89, 6.96], [5.12, 6.64, 7.65], [6.3, 1.54, 7.66], [1.7, 1.37, 7.9], [2.11, 6.48, 7.9], [5.5, 4.05, 9.04], [5.92, 9.15, 9.04], [2.98, 9.11, 9.08], [0.83, 4.01, 9.08], [3.78, 2.02, 10.31], [0.03, 7.13, 10.31], [3.63, 5.88, 10.79], [0.18, 0.77, 10.79], [4.98, 8.99, 11.93], [6.44, 3.89, 11.93], [1.88, 3.68, 12.05], [1.93, 8.78, 12.05], [5.74, 6.45, 13.29], [5.68, 1.34, 13.29], [2.63, 1.13, 13.41], [1.17, 6.24, 13.41], [3.95, 4.22, 14.49], [7.47, 9.32, 14.49], [3.67, 8.19, 15.1], [0.14, 3.08, 15.1], [4.98, 1.06, 16.18], [6.44, 6.17, 16.18], [1.88, 5.95, 16.3], [1.93, 0.85, 16.3], [5.74, 8.73, 17.55], [5.68, 3.62, 17.55], [2.63, 3.41, 17.66], [1.17, 8.52, 17.66], [3.95, 6.5, 18.74], [7.47, 1.39, 18.74], [3.67, 0.25, 19.35], [0.14, 5.36, 19.35], [4.98, 3.34, 20.43], [6.44, 8.44, 20.43], [1.88, 8.23, 20.55], [1.93, 3.13, 20.55], [5.74, 0.8, 21.8], [5.68, 5.9, 21.8], [2.63, 5.69, 21.91], [1.17, 0.58, 21.91], [3.95, 8.77, 22.99], [7.47, 3.67, 22.99], [3.67, 2.53, 23.6], [0.14, 7.64, 23.6], [4.98, 5.62, 24.68], [6.44, 0.51, 24.68], [1.88, 0.3, 24.8], [1.93, 5.41, 24.8], [5.74, 3.07, 26.05], [5.68, 8.18, 26.05], [2.62, 8.0, 26.12], [1.19, 2.89, 26.12], [3.86, 0.88, 27.38], [7.56, 5.98, 27.38], [3.85, 4.75, 27.67], [7.58, 9.86, 27.67], [4.56, 7.85, 29.07], [6.86, 2.75, 29.07], [2.12, 2.92, 28.97], [1.69, 8.02, 28.97], [6.18, 5.33, 30.15], [5.25, 0.23, 30.15], [2.1, 0.58, 30.78], [1.71, 5.69, 30.78], [4.41, 2.93, 31.1], [7.01, 8.04, 31.1], [4.76, 10.06, 56.75], [6.66, 0.43, 57.04], [6.66, 3.18, 56.29], [6.66, 1.64, 55.17], [4.76, 0.87, 55.07], [6.66, 3.03, 53.65], [6.66, 0.38, 53.24], [4.76, 9.97, 53.04], [6.66, 2.13, 51.83], [4.76, 1.51, 51.68], [4.76, 9.07, 51.21], [4.76, 0.38, 49.85], [6.66, 1.09, 49.85], [4.76, 9.08, 48.49], [4.76, 1.51, 48.03], [6.66, 2.13, 47.88], [4.76, 9.96, 46.64], [6.66, 0.36, 46.49], [6.66, 3.01, 46.03], [6.66, 1.49, 44.67], [4.76, 0.78, 44.67], [6.66, 3.01, 43.31], [6.66, 0.36, 42.84], [4.76, 9.96, 42.69], [6.66, 2.13, 41.46], [4.76, 1.51, 41.31], [4.76, 9.07, 40.84], [4.76, 0.38, 39.48], [6.66, 1.09, 39.48], [4.76, 9.08, 38.12], [4.76, 1.51, 37.66], [6.66, 2.13, 37.51], [4.79, 9.93, 36.26], [6.65, 0.33, 36.23], [6.66, 2.97, 35.63], [6.68, 1.49, 34.15], [4.83, 0.67, 34.29], [6.52, 2.64, 32.62], [6.9, 9.88, 32.88], [4.82, 9.63, 32.56], [2.85, 4.95, 56.75], [4.76, 5.53, 57.04], [4.76, 8.29, 56.29], [4.76, 6.75, 55.17], [2.85, 5.97, 55.07], [4.76, 8.13, 53.65], [4.76, 5.48, 53.24], [2.86, 4.87, 53.04], [4.76, 7.23, 51.83], [2.86, 6.62, 51.68], [2.85, 3.97, 51.21], [2.86, 5.49, 49.85], [4.76, 6.2, 49.85], [2.85, 3.97, 48.49], [2.86, 6.62, 48.03], [4.76, 7.23, 47.88], [2.86, 4.85, 46.64], [4.76, 5.46, 46.49], [4.76, 8.11, 46.03], [4.76, 6.59, 44.67], [2.86, 5.88, 44.67], [4.76, 8.11, 43.31], [4.76, 5.46, 42.84], [2.86, 4.85, 42.69], [4.76, 7.23, 41.46], [2.86, 6.62, 41.31], [2.85, 3.97, 40.84], [2.86, 5.49, 39.48], [4.76, 6.2, 39.48], [2.85, 3.97, 38.12], [2.86, 6.62, 37.66], [4.76, 7.23, 37.51], [2.88, 4.95, 36.37], [4.77, 5.44, 36.23], [4.76, 8.08, 35.63], [4.74, 6.59, 34.15], [2.85, 6.02, 34.55], [4.91, 7.75, 32.62], [4.52, 4.78, 32.88], [2.84, 4.1, 33.54], [0.95, 10.06, 56.75], [2.85, 0.43, 57.04], [2.85, 3.18, 56.29], [2.86, 1.64, 55.17], [0.95, 0.87, 55.07], [2.86, 3.03, 53.65], [2.86, 0.38, 53.24], [0.95, 9.97, 53.04], [2.86, 2.13, 51.83], [0.95, 1.51, 51.68], [0.95, 9.07, 51.21], [0.95, 0.38, 49.85], [2.86, 1.09, 49.85], [0.95, 9.08, 48.49], [0.95, 1.51, 48.03], [2.86, 2.13, 47.88], [0.95, 9.96, 46.64], [2.86, 0.36, 46.49], [2.85, 3.01, 46.03], [2.86, 1.49, 44.67], [0.95, 0.78, 44.67], [2.85, 3.01, 43.31], [2.86, 0.36, 42.84], [0.95, 9.96, 42.69], [2.86, 2.13, 41.46], [0.95, 1.51, 41.31], [0.95, 9.07, 40.84], [0.95, 0.38, 39.48], [2.86, 1.09, 39.48], [0.95, 9.08, 38.12], [0.95, 1.51, 37.66], [2.86, 2.13, 37.51], [0.93, 10.05, 36.37], [2.9, 0.42, 36.19], [2.88, 3.14, 35.41], [2.88, 1.26, 34.17], [0.95, 0.92, 34.55], [2.8, 2.42, 32.61], [2.75, 9.86, 32.9], [0.97, 9.21, 33.54], [6.66, 4.95, 56.75], [0.95, 5.53, 57.04], [0.95, 8.29, 56.29], [0.95, 6.75, 55.17], [6.66, 5.97, 55.07], [0.95, 8.13, 53.65], [0.95, 5.48, 53.24], [6.66, 4.87, 53.04], [0.95, 7.23, 51.83], [6.66, 6.62, 51.68], [6.66, 3.97, 51.21], [6.66, 5.49, 49.85], [0.95, 6.2, 49.85], [6.66, 3.97, 48.49], [6.66, 6.62, 48.03], [0.95, 7.23, 47.88], [6.66, 4.85, 46.64], [0.95, 5.46, 46.49], [0.95, 8.11, 46.03], [0.95, 6.59, 44.67], [6.66, 5.88, 44.67], [0.95, 8.11, 43.31], [0.95, 5.46, 42.84], [6.66, 4.85, 42.69], [0.95, 7.23, 41.46], [6.66, 6.62, 41.31], [6.66, 3.97, 40.84], [6.66, 5.49, 39.48], [0.95, 6.2, 39.48], [6.66, 3.97, 38.12], [6.66, 6.62, 37.66], [0.95, 7.23, 37.51], [6.64, 4.82, 36.26], [0.91, 5.53, 36.19], [0.93, 8.25, 35.41], [0.92, 6.36, 34.17], [6.59, 5.77, 34.29], [1.01, 7.52, 32.61], [1.06, 4.75, 32.9], [6.6, 4.53, 32.56]], "largest_force_eV_per_A": 0.044}, "notes_on_the_results": {"warnings": ["The slab of Ta₃N₅ carries a field, by which its levels are put 0.16 eV lower at the interface than in its middle. The values are less sure for that.", "In r²SCAN's narrower gaps the two crystals' bands overlap, so charge that passes between them may make the offsets too small.", "The joined cell has rearranged, moving an atom of Ta in Ta₃N₅ by 1.4 Å, and another search could end elsewhere."]}, "run_times": ["structure search with the learned potential PET-MAD and D3 (232 atoms): 425 s on 16 vCPUs (AMD EPYC).", "r²SCAN+rVV10 potentials and edges of a bulk crystal in our DFT code, 2 runs (12 to 16 atoms): 6 s each on 16 vCPUs (AMD EPYC).", "HSE06 band edges of a bulk crystal in our DFT code, 2 runs (12 to 16 atoms): 10 to 13 s each on 16 vCPUs (AMD EPYC).", "r²SCAN+rVV10 relaxation of a slab in our DFT code, 3 runs (72 to 232 atoms): 123 to 1,005 s each on 16 vCPUs (Intel Xeon).", "r²SCAN+rVV10 single point of a slab in our DFT code, 3 runs (72 to 232 atoms): 84 to 695 s each on 16 vCPUs (Intel Xeon)."]}